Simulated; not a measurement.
{"series": "On bare β-Ga₂O₃(010), M(CH₃)₃ converts the oxide: one Ga atom leaves with CH₃ ligands, and the rest of the reagent stays", "what_changes": "the central atom M", "about": "These values are gathered from the members' own records, and the series may have further members that aren't given here. A pair of members is compared in the methods that have both. The methods disagree on it if two put it in opposite orders, each by more than any stated margin, and it's otherwise too close to tell if one is within that margin. Signs are counted likewise. A percentage is null where the mean size is within the margin. Agreement between methods doesn't show that they're right.", "quantities": [{"quantity": "the energy of the conversion, in eV", "methods_and_checks": ["A model of a step in thermal atomic layer etching. Materials and reagents are varied systematically, so this pair needn't be a known or workable etch. Each value is the energy of its equation's right side less the left, so a large positive one is a very unfavourable step. What isn't in square brackets is a gas. Each gas is the one written molecule, though some would condense or form dimers, as those of Al and Ga do strongly. A conversion counts from the free reagent and the bare surface, so it includes the binding of all that stays. The merely adsorbed reagent may lie far lower, so a negative value doesn't show that the oxide is etched. Plane-wave PAW DFT, with no zero-point terms. Learned potentials proposed the structures, r²SCAN+rVV10 converged them, and any other method is a single point on those. RPBE has no dispersion term, so can put a state that dispersion binds, as it does a large adsorbed molecule, far too high. This sort of step hasn't been checked against measurements on surfaces. With two or more ligands on the atom, one search alone can miss a far lower form. "], "members": [{"member": "Al", "note": "[surface] + Al(CH₃)₃ → [converted surface] + Ga(CH₃)₃. In the converted surface, 1 of the surface's own O has changed site. That state's energy includes this, on which the methods can differ much. The whole face can rebuild to a lower form.", "r²SCAN+rVV10": -2.27, "HSE06-D3(BJ)": -2.4, "rev-vdW-DF2": -2.21, "RPBE": -2.39, "ωB97M-V": -2.29}, {"member": "B", "note": "[surface] + B(CH₃)₃ → [converted surface] + Ga(CH₃)₃. The whole face can rebuild to a lower form.", "r²SCAN+rVV10": -0.87, "HSE06-D3(BJ)": -0.91, "rev-vdW-DF2": -1.07, "RPBE": -1.33, "ωB97M-V": -1.07}], "agreement": {"margin": 0.03, "all methods but RPBE": {"on_each_member's_sign": {"agree": 2, "disagree": 0}, "on_each_pair's_order": {"agree": 1, "disagree": 0}}, "all methods": {"on_each_member's_sign": {"agree": 2, "disagree": 0}, "on_each_pair's_order": {"agree": 1, "disagree": 0}}, "HSE06-D3(BJ) against r²SCAN+rVV10": {"on_each_member's_sign": {"agree": 2, "disagree": 0}, "on_each_pair's_order": {"agree": 1, "disagree": 0}, "mean_difference": -0.085, "mean_absolute_difference_as_percent_of_the_mean_size": 5.4, "mean_absolute_difference_in_changes_between_members_as_percent_of_their_mean_size": 6.4}, "rev-vdW-DF2 against r²SCAN+rVV10": {"on_each_member's_sign": {"agree": 2, "disagree": 0}, "on_each_pair's_order": {"agree": 1, "disagree": 0}, "mean_difference": -0.07, "mean_absolute_difference_as_percent_of_the_mean_size": 8.3, "mean_absolute_difference_in_changes_between_members_as_percent_of_their_mean_size": 18.6}, "ωB97M-V against r²SCAN+rVV10": {"on_each_member's_sign": {"agree": 2, "disagree": 0}, "on_each_pair's_order": {"agree": 1, "disagree": 0}, "mean_difference": -0.11, "mean_absolute_difference_as_percent_of_the_mean_size": 7.0, "mean_absolute_difference_in_changes_between_members_as_percent_of_their_mean_size": 12.9}, "RPBE against r²SCAN+rVV10": {"on_each_member's_sign": {"agree": 2, "disagree": 0}, "on_each_pair's_order": {"agree": 1, "disagree": 0}, "mean_difference": -0.29, "mean_absolute_difference_as_percent_of_the_mean_size": 18.5, "mean_absolute_difference_in_changes_between_members_as_percent_of_their_mean_size": 24.3}}}]}